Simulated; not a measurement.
{"series": "Diffusion of B as an interstitial along interfaces of Al3Sc (L12)", "what_changes": "the liner or cap", "about": "These values are gathered from the members' own records, and the series may have further members that aren't given here. A pair of members is compared in the methods that have both. The methods disagree on it if two put it in opposite orders, each by more than any stated margin, and it's otherwise too close to tell if one is within that margin. Signs are counted likewise. A percentage is null where the mean size is within the margin. Agreement between methods doesn't show that they're right.", "quantities": [{"quantity": "migration barrier in the easiest direction, in eV", "methods_and_checks": ["r²SCAN forms and saddles in the DFT code, from a learned potential's search, with the other methods as single points on those structures, scaled to their own lattices. They're at 0 K, with one defect in a small periodic cell. Each migration barrier counts from the lowest state in its own cell, so an interface that binds the mover can have a higher one than the crystal and still carry more. A migration barrier leaves out the cost of forming the defect. Antisites weren't sought beside a guest, while one of the host's own defects stands for any small group that was found with that atom less or more. Guests weren't tried inside the liner or cap. This sort missed its lab check, of activation energies along wires' interfaces. Differences between liners or caps were off by 0.39 eV, or 128% of their measured size. Real liners and caps are often amorphous, and ours are crystals."], "members": [{"member": "coincidence interface of Al3Sc(111) with O-terminated α-quartz SiO2(0001)", "note": "For B as an interstitial, at the interface: its lowest form also has Al, O and Sc of the clean cell over 0.7 Å from any site, as when the guest pushes an atom aside or takes its place, or the other material flexes. For B as an interstitial, at the interface: its highest hop along [10-1] moves 8 atoms at once, by 11.0 Å in all, in a cell only 10.0 Å wide, so its barrier may depend on that width. ", "r²SCAN": 1.67, "PBEsol": 1.68, "RPBE": 1.65}, {"member": "coincidence interface of Al3Sc(111) with Ta-terminated WC-type TaN(0001)", "r²SCAN": 1.94, "PBEsol": 1.9, "RPBE": 1.71}, {"member": "coincidence interface of Al3Sc(111) with Ti-terminated TiN(111)", "r²SCAN": 1.42, "PBEsol": 1.42, "RPBE": 1.3}], "agreement": {"margin": 0.05, "all methods": {"on_each_member's_sign": {"agree": 3, "disagree": 0}, "on_each_pair's_order": {"agree": 3, "disagree": 0}}, "PBEsol against r²SCAN": {"on_each_member's_sign": {"agree": 3, "disagree": 0}, "on_each_pair's_order": {"agree": 3, "disagree": 0}, "mean_difference": -0.01, "mean_absolute_difference_as_percent_of_the_mean_size": 1.0, "mean_absolute_difference_in_changes_between_members_as_percent_of_their_mean_size": 9.6}, "RPBE against r²SCAN": {"on_each_member's_sign": {"agree": 3, "disagree": 0}, "on_each_pair's_order": {"agree": 3, "disagree": 0}, "mean_difference": -0.123, "mean_absolute_difference_as_percent_of_the_mean_size": 7.4, "mean_absolute_difference_in_changes_between_members_as_percent_of_their_mean_size": 40.4}}}, {"quantity": "segregation energy of the lowest state, in eV (negative where it's bound)", "methods_and_checks": ["r²SCAN forms and saddles in the DFT code, from a learned potential's search, with the other methods as single points on those structures, scaled to their own lattices. They're at 0 K, with one defect in a small periodic cell. Each migration barrier counts from the lowest state in its own cell, so an interface that binds the mover can have a higher one than the crystal and still carry more. A migration barrier leaves out the cost of forming the defect. Antisites weren't sought beside a guest, while one of the host's own defects stands for any small group that was found with that atom less or more. Guests weren't tried inside the liner or cap. This sort missed its lab check, of activation energies along wires' interfaces. Differences between liners or caps were off by 0.39 eV, or 128% of their measured size. Real liners and caps are often amorphous, and ours are crystals."], "members": [{"member": "coincidence interface of Al3Sc(111) with O-terminated α-quartz SiO2(0001)", "note": "For B as an interstitial, at the interface: its lowest form also has Al, O and Sc of the clean cell over 0.7 Å from any site, as when the guest pushes an atom aside or takes its place, or the other material flexes. For B as an interstitial, at the interface: its highest hop along [10-1] moves 8 atoms at once, by 11.0 Å in all, in a cell only 10.0 Å wide, so its barrier may depend on that width. ", "r²SCAN": -1.99, "PBEsol": -1.83, "RPBE": -1.79}, {"member": "coincidence interface of Al3Sc(111) with Ta-terminated WC-type TaN(0001)", "r²SCAN": -0.92, "PBEsol": -0.91, "RPBE": -0.76}, {"member": "coincidence interface of Al3Sc(111) with Ti-terminated TiN(111)", "r²SCAN": -0.46, "PBEsol": -0.5, "RPBE": -0.41}], "agreement": {"margin": 0.05, "all methods": {"on_each_member's_sign": {"agree": 3, "disagree": 0}, "on_each_pair's_order": {"agree": 3, "disagree": 0}}, "PBEsol against r²SCAN": {"on_each_member's_sign": {"agree": 3, "disagree": 0}, "on_each_pair's_order": {"agree": 3, "disagree": 0}, "mean_difference": 0.0433, "mean_absolute_difference_as_percent_of_the_mean_size": 6.2, "mean_absolute_difference_in_changes_between_members_as_percent_of_their_mean_size": 13.1}, "RPBE against r²SCAN": {"on_each_member's_sign": {"agree": 3, "disagree": 0}, "on_each_pair's_order": {"agree": 3, "disagree": 0}, "mean_difference": 0.137, "mean_absolute_difference_as_percent_of_the_mean_size": 12.2, "mean_absolute_difference_in_changes_between_members_as_percent_of_their_mean_size": 9.8}}}, {"quantity": "migration barrier in the easiest direction less the perfect crystal's, in eV"}, {"quantity": "activation energy of that mover's dilute flux in the easiest direction less the perfect crystal's, in eV (with the segregation energy counted)", "methods_and_checks": ["r²SCAN forms and saddles in the DFT code, from a learned potential's search, with the other methods as single points on those structures, scaled to their own lattices. They're at 0 K, with one defect in a small periodic cell. Each migration barrier counts from the lowest state in its own cell, so an interface that binds the mover can have a higher one than the crystal and still carry more. A migration barrier leaves out the cost of forming the defect. Antisites weren't sought beside a guest, while one of the host's own defects stands for any small group that was found with that atom less or more. Guests weren't tried inside the liner or cap. This sort missed its lab check, of activation energies along wires' interfaces. Differences between liners or caps were off by 0.39 eV, or 128% of their measured size. Real liners and caps are often amorphous, and ours are crystals."], "members": [{"member": "coincidence interface of Al3Sc(111) with O-terminated α-quartz SiO2(0001)", "note": "For B as an interstitial, at the interface: its lowest form also has Al, O and Sc of the clean cell over 0.7 Å from any site, as when the guest pushes an atom aside or takes its place, or the other material flexes. For B as an interstitial, at the interface: its highest hop along [10-1] moves 8 atoms at once, by 11.0 Å in all, in a cell only 10.0 Å wide, so its barrier may depend on that width. ", "r²SCAN": -2.05, "PBEsol": -1.79, "RPBE": -1.71}, {"member": "coincidence interface of Al3Sc(111) with Ta-terminated WC-type TaN(0001)", "r²SCAN": -0.72, "PBEsol": -0.64, "RPBE": -0.62}, {"member": "coincidence interface of Al3Sc(111) with Ti-terminated TiN(111)", "r²SCAN": -0.77, "PBEsol": -0.72, "RPBE": -0.67}], "agreement": {"margin": 0.05, "all methods": {"on_each_member's_sign": {"agree": 3, "disagree": 0}, "on_each_pair's_order": {"agree": 2, "disagree": 0, "too_close_to_tell": 1}}, "PBEsol against r²SCAN": {"on_each_member's_sign": {"agree": 3, "disagree": 0}, "on_each_pair's_order": {"agree": 2, "disagree": 0, "too_close_to_tell": 1}, "mean_difference": 0.13, "mean_absolute_difference_as_percent_of_the_mean_size": 11.0, "mean_absolute_difference_in_changes_between_members_as_percent_of_their_mean_size": 15.8}, "RPBE against r²SCAN": {"on_each_member's_sign": {"agree": 3, "disagree": 0}, "on_each_pair's_order": {"agree": 2, "disagree": 0, "too_close_to_tell": 1}, "mean_difference": 0.18, "mean_absolute_difference_as_percent_of_the_mean_size": 15.3, "mean_absolute_difference_in_changes_between_members_as_percent_of_their_mean_size": 18.0}}}]}